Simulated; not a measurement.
{"material": "amorphous Sr₅₈Si₃₇Ta₅ oxynitride with 34% N", "family": "silicate, aluminate and oxynitride glasses", "design": {"Al": 0, "Mg": 0, "Sr": 58, "La": 0, "Y": 0, "Sc": 0, "Ta": 5, "Ti": 0, "nitrogen": 34}, "nominal_atomic_percent": {"Sr": 25.95, "Si": 16.55, "Ta": 2.24, "O": 36.47, "N": 18.79}, "method": "One small cell of this glass, which a learned potential quenched from the melt. r²SCAN in the DFT code relaxed the atoms without spin, in a cell whose volume the potential had set, and HSE06 was run on the result. A gap lies between a cell's highest filled and lowest empty levels at Γ, so tail and defect states count. The formation energy is from the elements' crystals and O₂ and N₂ molecules, with no correction. The quench is many orders of magnitude faster than any real melt's, and the glass has no hydrogen or pores, so a deposited film may be denser or lighter. This composition may crystallise, unmix or lose nitrogen when it is really melted.", "check_against_measurements": "None of these values has been checked against measurements.", "atoms_in_the_cell": {"N": 14, "O": 28, "Si": 12, "Sr": 20, "Ta": 2}, "shows_crystalline_order": false, "formation_energy_ev_per_atom": -2.467, "r2scan_gap_ev": 2.698, "hse06_gap_ev": 3.512, "relaxation": {"converged": true, "steps": 11, "energy_change_ev": -0.204, "largest_force_left_ev_per_angstrom": 0.044}, "structure_from_the_learned_potential": {"cubic_cell_side_angstrom": 10.657, "positions_angstrom": {"N": [[9.622, 2.834, 7.753], [2.367, 1.19, 9.989], [9.188, 6.877, 10.404], [4.436, 2.148, 8.192], [5.614, 8.805, 3.023], [10.601, 5.347, 8.406], [2.208, 7.536, 6.935], [7.879, 10.552, 3.002], [8.806, 5.515, 2.272], [0.536, 3.9, 5.721], [6.868, 3.673, 7.796], [1.829, 3.293, 8.175], [8.55, 4.09, 10.082], [4.811, 6.856, 8.497]], "O": [[3.073, 6.483, 0.538], [7.87, 6.584, 5.343], [5.209, 9.115, 6.638], [4.968, 2.911, 5.67], [0.26, 4.885, 0.562], [3.601, 10.438, 4.064], [4.231, 4.993, 4.059], [6.556, 3.748, 3.743], [9.331, 2.301, 4.233], [9.925, 1.314, 1.609], [0.87, 9.516, 9.812], [3.506, 9.486, 9.128], [1.1, 1.578, 4.155], [0.695, 6.344, 2.877], [3.519, 3.649, 10.32], [6.608, 9.838, 0.605], [1.739, 10.613, 7.504], [0.402, 3.815, 2.917], [0.2, 9.633, 2.684], [6.568, 6.237, 0.887], [8.436, 9.256, 8.311], [3.01, 7.896, 3.739], [7.999, 1.542, 9.455], [8.025, 8.098, 1.939], [6.612, 1.213, 6.789], [9.862, 10.047, 5.082], [3.362, 9.473, 1.639], [4.148, 2.586, 3.104]], "Si": [[0.211, 2.949, 4.357], [0.327, 3.849, 7.503], [8.154, 6.611, 1.085], [10.447, 5.196, 2.168], [6.932, 9.407, 2.152], [3.064, 2.538, 9.158], [8.225, 3.052, 8.745], [9.731, 5.319, 9.903], [5.726, 2.557, 7.177], [3.93, 9.092, 3.133], [4.986, 3.537, 4.106], [2.071, 10.423, 9.116]], "Sr": [[5.737, 4.744, 9.773], [5.972, 0.171, 9.008], [2.908, 4.611, 1.836], [2.636, 1.959, 6.206], [2.558, 1.014, 2.074], [5.868, 0.104, 4.803], [7.067, 7.485, 7.398], [9.014, 0.537, 7.035], [6.255, 6.339, 3.524], [0.1, 2.385, 10.221], [1.447, 8.067, 1.26], [2.202, 5.948, 4.985], [1.633, 9.552, 5.193], [9.431, 7.751, 3.933], [7.987, 2.964, 1.893], [2.443, 5.604, 9.077], [8.284, 4.192, 5.69], [4.829, 8.008, 0.293], [10.521, 7.925, 8.205], [9.028, 9.898, 10.639]], "Ta": [[3.852, 8.237, 7.642], [9.702, 0.376, 3.333]]}}, "structure_relaxed_by_dft": {"cubic_cell_side_angstrom": 10.657, "positions_angstrom": {"N": [[9.673, 2.777, 7.793], [2.428, 1.205, 10.016], [9.085, 6.853, 10.393], [4.478, 2.245, 8.233], [5.529, 8.749, 2.984], [10.547, 5.344, 8.404], [2.216, 7.568, 6.94], [7.757, 10.513, 3.023], [8.816, 5.518, 2.303], [0.567, 3.904, 5.737], [6.935, 3.625, 7.714], [1.833, 3.32, 8.232], [8.51, 4.045, 10.068], [4.773, 6.825, 8.551]], "O": [[2.996, 6.528, 0.562], [7.938, 6.643, 5.402], [5.262, 8.952, 6.596], [4.995, 2.834, 5.637], [0.215, 4.886, 0.556], [3.628, 10.469, 4.053], [4.235, 4.962, 4.142], [6.643, 3.872, 3.866], [9.392, 2.243, 4.289], [9.791, 1.393, 1.612], [0.879, 9.57, 9.764], [3.523, 9.473, 9.128], [1.257, 1.641, 4.155], [0.719, 6.327, 2.871], [3.513, 3.683, 10.374], [6.587, 9.785, 0.578], [1.823, 0.044, 7.497], [0.388, 3.806, 2.929], [10.509, 9.583, 2.438], [6.52, 6.114, 0.928], [8.52, 9.238, 8.234], [2.907, 7.973, 3.74], [7.975, 1.494, 9.401], [7.933, 8.033, 1.971], [6.542, 1.112, 6.833], [9.943, 10.061, 4.989], [3.312, 9.52, 1.629], [4.404, 2.647, 2.97]], "Si": [[0.259, 2.919, 4.369], [0.33, 3.839, 7.525], [8.093, 6.552, 1.105], [10.455, 5.185, 2.17], [6.857, 9.354, 2.131], [3.09, 2.578, 9.204], [8.239, 2.998, 8.724], [9.66, 5.307, 9.889], [5.758, 2.526, 7.156], [3.87, 9.119, 3.114], [5.078, 3.552, 4.12], [2.113, 10.459, 9.106]], "Sr": [[5.745, 4.676, 9.683], [5.913, 0.172, 9.037], [2.951, 4.689, 1.866], [2.652, 2.08, 6.238], [2.74, 1.135, 2.069], [5.863, 10.641, 4.862], [7.123, 7.449, 7.47], [8.985, 0.53, 6.943], [6.262, 6.382, 3.64], [0.097, 2.355, 10.227], [1.401, 8.116, 1.264], [2.212, 6.008, 5.0], [1.686, 9.656, 5.273], [9.454, 7.74, 3.915], [7.946, 3.069, 1.895], [2.404, 5.631, 9.114], [8.379, 4.249, 5.692], [4.786, 7.955, 0.29], [10.568, 7.924, 8.164], [9.019, 9.844, 10.583]], "Ta": [[3.873, 8.2, 7.652], [9.578, 0.348, 3.25]]}}, "run_times": ["a learned potential's quench at 7 K/ps in LAMMPS, 4 melts to a run, 4 runs (398 to 400 atoms): 4,390 to 4,455 s each on 4 vCPUs (AMD EPYC).", "a learned potential's quench of 6 small cells in LAMMPS (83 atoms): 165 s on 4 vCPUs (AMD EPYC).", "r²SCAN relaxation, 6 runs (76 to 83 atoms): 48 to 190 s each on 16 vCPUs (AMD EPYC, Intel Xeon).", "r²SCAN single point, 6 runs (76 to 83 atoms): 11 to 15 s each on 16 vCPUs (AMD EPYC).", "HSE06 single point, 6 runs (76 to 83 atoms): 23 to 30 s each on 16 vCPUs (AMD EPYC, Intel Xeon)."]}